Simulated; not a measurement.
{"subject": "Diffusion of B as an interstitial, or on a site beside an interstitial Si atom, at charge 0, along the Σ19 (331)[1-10] symmetric tilt boundary of Si (diamond)", "series": ["Interstitials diffusing along the Σ19 (331)[1-10] symmetric tilt boundary of Si (diamond), in which the moving element or its charge changes", "Diffusion of B as an interstitial, or on a site beside an interstitial Si atom, at charge 0, along grain boundaries of Si (diamond), in which the boundary changes"], "method": "Plane-wave PAW r²SCAN, at a cutoff of 300 eV, with no spin–orbit coupling, zero-point energy, tunnelling or entropy. The periodic cell has 156 sites and one defect, 10.2 Å from its images. Its size is fixed, as are the atoms at its second boundary, 16.3 Å away. The perfect crystal's cell has 216 sites, and meshes that are about as dense. A learned potential proposed the defect's forms and the hops between them, some of several atoms at once, within about 4.5 Å of the boundary. An optimiser of ours then relaxed on r²SCAN's forces the forms that might be lowest, and the forms and saddles of the lowest routes, aiming at 0.03 eV/Å, on 5 k-points and with a Gaussian smearing of 0.01 eV. For some lesser hop it found only a path that stays under the route's top, and no saddle. Each relaxed hop was traced from end to end, in steps that move no atom by more than about 0.7 Å, so a short one may have no points but its ends and its top. No frequencies were calculated. Each energy is a single point on 5 k-points, with a search for lower electronic states, extrapolated from a smearing of 0.01 eV. In the hybrids that search is the program's lighter one. The other methods are such single points on r²SCAN's deciding structures, on 5 k-points, scaled to their own volume of Si: HSE06 (300 eV, lengths × 0.999), DD-PBE0 (300 eV, lengths × 1.0024) and PBEsol (300 eV, lengths × 0.9978). Lengths, charges and moments are r²SCAN's. DD-PBE0 is a dielectric-dependent hybrid, whose share of exact exchange, 0.085, is one over r²SCAN's electronic permittivity of the host. Levels are means over the k-points, counted from the perfect crystal's valence edge. One with little share near the defect is the host's. A route is a chain of hops that carries B on without end, at least partly along the named direction, and its migration barrier is its highest point over that defect's lowest form. A guest and its vacancy or extra atom travel together, within about half the cell's width, so routes on which they part are left out. Each migration barrier counts from the lowest state in its own cell, so where the boundary binds the mover it can have a higher one than the crystal and still carry more.", "known_errors": "In random cases with a gap, a second search, twice as hard and on another potential, changed the easiest direction's value by 0.14 eV on average (10% of the mean value), and by over 0.1 eV in 2 of 12, and the other direction's by 0.05 eV on average (3% of the mean value), and by over 0.1 eV in 1 of 10. In tests, mostly of metals' grain boundaries, a new search in a cell of about twice the area changed the easiest direction's value by 0.15 eV on average (8% of the mean value), and by over 0.1 eV in 7 of 12, and the other direction's by 0.13 eV on average (6% of the mean value), and by over 0.1 eV in 3 of 11. One ordered boundary or interface at 0 K isn't a real one, which is more disordered and has many routes.", "lab_check": "Too few measurements could be compared to pass or fail our migration barriers in semiconductors. The mean error of r²SCAN was 1.39 eV for 5 activation energies of guests in polycrystalline Si, two of them of one guest (51% of their size, with 4 of ours too low). A dopant's measured one includes the cost of forming the defect that carries it, which a migration barrier doesn't. Counted instead from the dopant on its site, as we did only afterwards, As's two values are 30 and 33% too low.", "clean_boundary": {"method": "r²SCAN", "crystal": "diamond", "sigma": 19, "disorientation_deg": 26.53, "energy_J_m2": 0.342, "excess_volume_A": 0.04, "work_of_separation_J_m2": 3.09, "roomiest_hole_radius_A": 2.69, "roomiest_hole_radius_in_the_bulk_A": 2.36, "repeat_in_coincidence_cells": 1, "found_by": "A search of 798 trials on interatomic potentials, ranked by the learned PET-MAD, varied the grains' slide, the boundary's number of atoms and its repeat, at the crystal's composition. r²SCAN relaxed the lowest candidates, and this is the lowest of those that ended soundly, or the simplest that ties with it."}, "gap_of_the_perfect_crystal_eV": {"r²SCAN": 0.77, "HSE06": 1.13, "DD-PBE0": 0.99, "PBEsol": 0.47}, "doubts": ["Some of these results are doubtful; see the notes after them."], "in_the_perfect_crystal": [{"defect": "B as an interstitial, or on a site beside an interstitial Si atom", "searched": {"PET-MAD": {"starts": 104, "forms": 9, "paths": 348}, "r²SCAN": {"forms": 4, "paths": 3, "further_tops_looked_at": 17}}, "forms": [{"form": "A", "B": {"neighbours_A": {"Si": [2.02, 2.09, 2.24, 2.25, 2.25]}, "next_atom_beyond_those_A": 3.74, "Voronoi_volume_A3": 14.6, "from_the_nearest_Si_site_A": 0.06, "Bader_charge_e": -1.57, "moment_muB": 0.0}, "Si_atom_farthest_off_a_site": {"neighbours_A": {"B": [2.02]}, "next_atom_beyond_those_A": 2.5, "Voronoi_volume_A3": 14.7, "from_the_nearest_Si_site_A": 1.96}, "B_to_that_A": 2.02, "host_atoms_well_off_their_sites": 1, "levels": {"r²SCAN": {"highest_filled": {"eV": 0.93, "share_near_the_defect": 0.15}, "lowest_empty": {"eV": 1.0, "share_near_the_defect": 0.19}}, "HSE06": {"highest_filled": {"eV": 1.29, "share_near_the_defect": 0.16}, "lowest_empty": {"eV": 1.36, "share_near_the_defect": 0.18}}}, "over_the_lowest_form_eV": {"r²SCAN": 0.0}}, {"form": "B", "B": {"neighbours_A": {"Si": [1.85, 1.94, 1.94]}, "next_atom_beyond_those_A": 3.24, "Voronoi_volume_A3": 16.5, "from_the_nearest_Si_site_A": 1.16, "Bader_charge_e": -2.13, "moment_muB": 0.32}, "levels": {"r²SCAN": {"highest_filled": {"eV": 0.52, "share_near_the_defect": 0.42}, "lowest_empty": {"eV": 0.77, "share_near_the_defect": 0.3}, "cell_moment_muB": 1.0}}, "over_the_lowest_form_eV": {"r²SCAN": 0.09}}, {"form": "C", "B": {"neighbours_A": {"Si": [2.19, 2.19, 2.19, 2.31, 2.31, 2.31]}, "next_atom_beyond_those_A": 3.33, "Voronoi_volume_A3": 14.3, "from_the_nearest_Si_site_A": 2.23, "Bader_charge_e": -0.76, "moment_muB": 0.28}, "levels": {"r²SCAN": {"highest_filled": {"eV": 0.09, "share_near_the_defect": 0.41}, "lowest_empty": {"eV": 0.71, "share_near_the_defect": 0.33}, "cell_moment_muB": 1.0}}, "over_the_lowest_form_eV": {"r²SCAN": 0.19}}], "main_hops": [{"hop": 1, "between_forms": ["B", "A"], "atoms_that_move_A": [["Si", 1.66], ["B", 1.13]], "B_at_the_top": {"neighbours_A": {"Si": [1.92, 1.97, 2.04]}, "next_atom_beyond_those_A": 2.77, "Voronoi_volume_A3": 17.5, "Bader_charge_e": -1.81, "moment_muB": 0.12}, "levels": {"r²SCAN": {"highest_filled": {"eV": 0.24, "share_near_the_defect": 0.54}, "lowest_empty": {"eV": 0.6, "share_near_the_defect": 0.49}, "cell_moment_muB": 1.0}}, "top_over_its_two_ends_eV": {"r²SCAN": [0.11, 0.2]}, "top_over_the_lowest_form_eV": {"r²SCAN": 0.2}}, {"hop": 2, "between_forms": ["B", "C"], "atoms_that_move_A": [["B", 1.37]], "B_at_the_top": {"neighbours_A": {"Si": [1.98, 2.01, 2.01]}, "next_atom_beyond_those_A": 2.58, "Voronoi_volume_A3": 14.7, "moment_muB": 0.3}, "levels": {"r²SCAN": {"highest_filled": {"eV": 0.08, "share_near_the_defect": 0.49}, "lowest_empty": {"eV": 0.77, "share_near_the_defect": 0.31}, "cell_moment_muB": 1.0}, "HSE06": {"highest_filled": {"eV": 0.22, "share_near_the_defect": 0.51}, "lowest_empty": {"eV": 1.11, "share_near_the_defect": 0.33}, "cell_moment_muB": 1.0}}, "top_over_its_two_ends_eV": {"r²SCAN": [0.18, 0.08]}, "top_over_the_lowest_form_eV": {"r²SCAN": 0.27}}], "lowest_route_in_any_direction": {"hops_in_a_repeat": 4, "repeat_A": 3.85, "highest_hop": 2, "migration_barrier_eV": {"r²SCAN": 0.27, "HSE06": 0.32, "DD-PBE0": 0.39, "PBEsol": 0.73}}}], "at_the_boundary": [{"defect": "B as an interstitial, or on a site beside an interstitial Si atom", "searched": {"PET-MAD": {"starts": 173, "forms": 80, "paths": 294}, "r²SCAN": {"forms": 14, "paths": 11, "further_tops_looked_at": 74}}, "forms": [{"form": "A", "B": {"height_A": 2.75, "neighbours_A": {"Si": [2.03, 2.04, 2.11, 2.11]}, "next_atom_beyond_those_A": 3.26, "Voronoi_volume_A3": 16.1, "from_the_nearest_Si_site_A": 0.58, "moment_muB": 0.26}, "Si_atom_farthest_off_a_site": {"height_A": 0.91, "neighbours_A": {"B": [2.03], "Si": [2.39, 2.6, 2.6, 2.82, 2.82]}, "next_atom_beyond_those_A": 3.47, "Voronoi_volume_A3": 20.0, "from_the_nearest_Si_site_A": 1.64}, "B_to_that_A": 2.03, "host_atoms_well_off_their_sites": 1, "levels": {"r²SCAN": {"highest_filled": {"eV": -0.01, "share_near_the_defect": 0.47}, "lowest_empty": {"eV": 0.52, "share_near_the_defect": 0.51}, "cell_moment_muB": 1.0}, "HSE06": {"highest_filled": {"eV": 0.05, "share_near_the_defect": 0.49}, "lowest_empty": {"eV": 0.85, "share_near_the_defect": 0.52}, "cell_moment_muB": 1.0}}, "over_the_lowest_form_eV": {"r²SCAN": 0.0}}, {"form": "B", "B": {"height_A": 1.66, "neighbours_A": {"Si": [2.01, 2.04, 2.04, 2.07]}, "next_atom_beyond_those_A": 3.28, "Voronoi_volume_A3": 13.9, "from_the_nearest_Si_site_A": 0.07, "moment_muB": 0.0}, "Si_atom_farthest_off_a_site": {"height_A": 0.27, "neighbours_A": {"Si": [2.51, 2.52, 2.54, 2.66, 2.75, 3.01, 3.03]}, "next_atom_beyond_those_A": 3.37, "Voronoi_volume_A3": 20.5, "from_the_nearest_Si_site_A": 2.15}, "B_to_that_A": 4.44, "host_atoms_well_off_their_sites": 1, "levels": {"r²SCAN": {"highest_filled": {"eV": -0.09, "share_near_the_defect": 0.52}, "lowest_empty": {"eV": 0.64, "share_near_the_defect": 0.49}, "cell_moment_muB": 1.0}}, "over_the_lowest_form_eV": {"r²SCAN": 0.08}}, {"form": "C", "B": {"height_A": 0.87, "neighbours_A": {"Si": [1.86, 1.94, 1.98]}, "next_atom_beyond_those_A": 3.23, "Voronoi_volume_A3": 18.2, "from_the_nearest_Si_site_A": 1.1, "moment_muB": 0.07}, "host_atoms_well_off_their_sites": 1, "levels": {"r²SCAN": {"highest_filled": {"eV": 0.69, "share_near_the_defect": 0.39}, "lowest_empty": {"eV": 0.91, "share_near_the_defect": 0.18}, "cell_moment_muB": 0.2}}, "over_the_lowest_form_eV": {"r²SCAN": 0.21}}, {"form": "D", "B": {"height_A": 1.62, "neighbours_A": {"Si": [2.04, 2.06, 2.13, 2.18, 2.21]}, "next_atom_beyond_those_A": 3.3, "Voronoi_volume_A3": 13.4, "from_the_nearest_Si_site_A": 0.05, "moment_muB": 0.0}, "Si_atom_farthest_off_a_site": {"height_A": 1.73, "neighbours_A": {"B": [2.04], "Si": [2.44, 2.45, 2.48, 2.52, 2.54, 2.54]}, "next_atom_beyond_those_A": 2.86, "Voronoi_volume_A3": 14.3, "from_the_nearest_Si_site_A": 2.0}, "B_to_that_A": 2.04, "host_atoms_well_off_their_sites": 1, "levels": {"r²SCAN": {"highest_filled": {"eV": 0.89, "share_near_the_defect": 0.32}, "lowest_empty": {"eV": 1.01, "share_near_the_defect": 0.16}, "cell_moment_muB": 0.12}}, "over_the_lowest_form_eV": {"r²SCAN": 0.52}}, {"form": "E", "B": {"height_A": 1.68, "neighbours_A": {"Si": [1.94, 1.98, 2.04, 2.11]}, "next_atom_beyond_those_A": 2.79, "Voronoi_volume_A3": 14.7, "from_the_nearest_Si_site_A": 1.76, "moment_muB": 0.17}, "levels": {"r²SCAN": {"highest_filled": {"eV": 0.27, "share_near_the_defect": 0.44}, "lowest_empty": {"eV": 0.65, "share_near_the_defect": 0.38}, "cell_moment_muB": 1.0}}, "over_the_lowest_form_eV": {"r²SCAN": 1.11}}], "main_hops": [{"hop": 1, "between_forms": ["C", "C"], "atoms_that_move_A": [["B", 2.51]], "B_at_the_top": {"height_A": 0.97, "neighbours_A": {"Si": [2.09, 2.12, 2.12, 2.26, 2.27, 2.46]}, "next_atom_beyond_those_A": 3.69, "Voronoi_volume_A3": 14.6, "moment_muB": 0.04}, "levels": {"r²SCAN": {"highest_filled": {"eV": 0.38, "share_near_the_defect": 0.5}, "lowest_empty": {"eV": 0.99, "share_near_the_defect": 0.17}, "cell_moment_muB": 0.2}, "HSE06": {"highest_filled": {"eV": 0.68, "share_near_the_defect": 0.51}, "lowest_empty": {"eV": 1.36, "share_near_the_defect": 0.16}, "cell_moment_muB": -0.2}}, "top_over_its_two_ends_eV": {"r²SCAN": [0.83, 0.83]}, "top_over_the_lowest_form_eV": {"r²SCAN": 1.04}}, {"hop": 2, "between_forms": ["D", "E"], "atoms_that_move_A": [["Si", 1.89], ["B", 1.87]], "B_at_the_top": {"height_A": 1.29, "neighbours_A": {"Si": [1.87, 1.94, 1.97]}, "next_atom_beyond_those_A": 3.1, "Voronoi_volume_A3": 16.0, "moment_muB": 0.23}, "levels": {"r²SCAN": {"highest_filled": {"eV": 0.56, "share_near_the_defect": 0.63}, "lowest_empty": {"eV": 0.82, "share_near_the_defect": 0.55}, "cell_moment_muB": 1.0}, "HSE06": {"highest_filled": {"eV": 0.75, "share_near_the_defect": 0.66}, "lowest_empty": {"eV": 1.2, "share_near_the_defect": 0.5}, "cell_moment_muB": 1.0}}, "top_over_its_two_ends_eV": {"r²SCAN": [0.81, 0.22]}, "top_over_the_lowest_form_eV": {"r²SCAN": 1.33}}], "lowest_route_along_[1-10]": {"hops_in_a_repeat": 2, "repeat_A": {"[1-10]": 3.85, "[11-6]": 0.0}, "highest_hop": 1, "migration_barrier_eV": {"r²SCAN": 1.04, "HSE06": 1.23, "DD-PBE0": 1.08, "PBEsol": 0.93}}, "lowest_route_along_[11-6]": {"hops_in_a_repeat": 9, "repeat_A": {"[1-10]": 1.93, "[11-6]": 8.39}, "highest_hop": 2, "migration_barrier_eV": {"r²SCAN": 1.33, "HSE06": 1.39, "DD-PBE0": 1.34, "PBEsol": 1.37}}}], "result": {"in the perfect crystal": {"migration_barrier_eV": {"r²SCAN": 0.27, "HSE06": 0.32, "DD-PBE0": 0.39, "PBEsol": 0.73}}, "along [1-10]": {"migration_barrier_eV": {"r²SCAN": 1.04, "HSE06": 1.23, "DD-PBE0": 1.08, "PBEsol": 0.93}}, "along [11-6]": {"migration_barrier_eV": {"r²SCAN": 1.33, "HSE06": 1.39, "DD-PBE0": 1.34, "PBEsol": 1.37}}, "segregation_energy_eV_negative_if_bound": {"r²SCAN": -1.02, "HSE06": -1.09, "DD-PBE0": -0.93, "PBEsol": -0.54}, "easiest_top_over_the_lowest_state_in_the_perfect_crystal_eV": {"r²SCAN": 0.02, "HSE06": 0.14, "DD-PBE0": 0.15, "PBEsol": 0.39}, "easiest_direction_less_the_perfect_crystal_eV": {"r²SCAN": 0.77, "HSE06": 0.91, "DD-PBE0": 0.69, "PBEsol": 0.2}, "agreement": "The methods agree on the sign. In r²SCAN, HSE06, DD-PBE0 and PBEsol the migration barrier is higher along the boundary. They span 0.71 eV, or 78% of the largest.", "with_the_segregation_energy_counted": {"about": "That difference plus the segregation energy is the change in the activation energy of the flux that this defect carries, while it's dilute and in equilibrium with the perfect crystal. A strongly bound one soon fills its sites, and then gains less. Another defect may carry more.", "easiest_direction_less_the_perfect_crystal_eV": {"r²SCAN": -0.25, "HSE06": -0.18, "DD-PBE0": -0.24, "PBEsol": -0.34}, "agreement": "The methods agree on the sign. In r²SCAN, HSE06, DD-PBE0 and PBEsol that flux has a lower activation energy along the boundary. They span 0.16 eV, or 47% of the largest."}, "log10_rates": {"about": "The common logarithm of (kT/h) exp(−E/kT), per second, with that migration barrier as E. The prefactor is assumed, and entropies and correlation are left out, so it may be off by a few powers of ten. It's for a defect that is already there.", "at_400_C": {"easiest direction": {"r²SCAN": 5.4, "HSE06": 3.9, "DD-PBE0": 5.1, "PBEsol": 6.2, "spread": 2.3}, "perfect crystal": {"r²SCAN": 11.1, "HSE06": 10.8, "DD-PBE0": 10.2, "PBEsol": 7.7, "spread": 3.4}}, "at_1000_C": {"easiest direction": {"r²SCAN": 9.3, "HSE06": 8.6, "DD-PBE0": 9.1, "PBEsol": 9.7, "spread": 1.1}, "perfect crystal": {"r²SCAN": 12.4, "HSE06": 12.2, "DD-PBE0": 11.9, "PBEsol": 10.5, "spread": 1.9}}}}, "structures": {"of": "B as an interstitial, or on a site beside an interstitial Si atom, at the boundary, relaxed in r²SCAN", "cell_A": [[5.7745, 8.3901, 0.0], [-5.7745, 8.3901, 0.0], [0.0, 0.0, 32.5489]], "boundary_at_z_A": 16.27, "symbols": "Si Si Si Si Si Si Si Si Si Si Si Si Si Si Si Si Si Si Si Si Si Si Si Si Si Si Si Si Si Si Si Si Si Si Si Si Si Si Si Si Si Si Si Si Si Si Si Si Si Si Si Si Si Si Si Si Si Si Si Si Si Si Si Si Si Si Si Si Si Si Si Si Si Si Si Si Si Si Si Si Si Si Si Si Si Si Si Si Si Si Si Si Si Si Si Si Si Si Si Si Si Si Si Si Si Si Si Si Si Si Si Si Si Si Si Si Si Si Si Si Si Si Si Si Si Si Si Si Si Si Si Si Si Si Si Si Si Si Si Si Si Si Si Si Si Si Si Si Si Si Si Si Si Si Si Si B", "lowest_form_A": [[1.92, 5.89, 0.0], [0.0, 4.56, 0.0], [1.92, 0.4, 1.19], [1.92, 7.52, 1.65], [1.92, 7.52, 30.9], [1.92, 0.4, 31.36], [0.0, 14.28, 0.0], [-1.92, 12.95, 0.0], [0.0, 8.79, 1.19], [0.0, 15.91, 1.65], [0.0, 15.91, 30.9], [0.0, 8.79, 31.36], [3.85, 14.28, 0.0], [1.92, 12.95, 0.0], [3.85, 8.79, 1.19], [3.85, 15.91, 1.65], [3.85, 15.91, 30.9], [3.85, 8.79, 31.36], [-0.0, 3.57, 2.2], [1.92, 2.27, 2.59], [1.92, 6.59, 3.75], [-0.0, 5.26, 3.89], [1.92, 1.36, 4.8], [0.0, 0.05, 5.18], [-0.0, 4.39, 6.09], [1.92, 3.08, 6.42], [1.92, 7.54, 7.34], [-0.0, 6.21, 7.61], [1.92, 2.22, 8.61], [0.0, 0.88, 8.91], [-0.01, 5.34, 9.8], [1.92, 4.03, 10.14], [1.92, 8.38, 11.05], [-0.02, 7.09, 11.39], [1.92, 3.31, 12.38], [0.04, 1.87, 12.54], [0.09, 6.05, 13.54], [-0.0, 0.84, 14.6], [0.03, 7.9, 15.07], [-0.02, 2.46, 16.28], [1.92, 3.76, 16.53], [-0.0, 7.94, 17.45], [-0.01, 0.83, 17.93], [1.92, 4.74, 18.68], [0.0, 6.09, 18.9], [-0.01, 1.76, 20.04], [1.92, 3.06, 20.32], [-0.0, 7.0, 21.11], [1.92, 8.32, 21.47], [1.92, 3.96, 22.47], [-0.0, 5.28, 22.74], [-0.0, 0.83, 23.64], [1.92, 2.15, 23.97], [-0.0, 6.17, 24.93], [1.92, 7.5, 25.21], [1.92, 3.04, 26.15], [-0.0, 4.36, 26.46], [0.0, 0.02, 27.37], [1.92, 1.34, 27.76], [-0.0, 5.24, 28.65], [1.92, 6.58, 28.81], [1.92, 2.26, 29.96], [-0.0, 3.56, 30.35], [-1.92, 11.96, 2.2], [0.0, 10.66, 2.6], [0.0, 14.98, 3.75], [-1.92, 13.65, 3.89], [-0.0, 9.75, 4.81], [-1.93, 8.44, 5.18], [-1.92, 12.78, 6.09], [-0.0, 11.47, 6.43], [0.0, 15.93, 7.34], [-1.92, 14.6, 7.61], [-0.01, 10.61, 8.63], [-1.93, 9.28, 8.91], [-1.92, 13.73, 9.8], [-0.0, 12.41, 10.17], [0.03, 16.81, 11.09], [-1.91, 15.48, 11.39], [-0.0, 11.52, 12.36], [-1.97, 10.26, 12.54], [-2.02, 14.44, 13.54], [-0.04, 13.21, 14.05], [-1.92, 9.23, 14.6], [-1.96, 16.29, 15.07], [-1.91, 10.85, 16.28], [-0.01, 12.21, 16.26], [-1.93, 16.33, 17.45], [-1.92, 9.22, 17.93], [-0.0, 13.19, 18.48], [-1.93, 14.48, 18.9], [-1.92, 10.14, 20.04], [0.0, 11.49, 20.18], [-1.92, 15.39, 21.11], [-0.0, 16.7, 21.48], [0.0, 12.37, 22.38], [-1.92, 13.67, 22.74], [-1.92, 9.22, 23.64], [0.0, 10.56, 23.92], [-1.92, 14.56, 24.93], [-0.0, 15.89, 25.22], [0.0, 11.44, 26.12], [-1.92, 12.75, 26.46], [-1.92, 8.41, 27.37], [0.0, 9.73, 27.74], [-1.92, 13.63, 28.65], [-0.0, 14.96, 28.81], [0.0, 10.65, 29.95], [-1.92, 11.95, 30.35], [1.92, 11.96, 2.2], [3.85, 10.66, 2.6], [3.85, 14.98, 3.75], [1.92, 13.65, 3.9], [3.85, 9.75, 4.81], [1.92, 8.44, 5.18], [1.92, 12.78, 6.1], [3.85, 11.47, 6.43], [3.84, 15.93, 7.34], [1.92, 14.6, 7.63], [3.85, 10.61, 8.63], [1.92, 9.28, 8.9], [1.92, 13.73, 9.83], [3.85, 12.41, 10.17], [3.82, 16.81, 11.09], [1.92, 15.44, 11.46], [3.85, 11.52, 12.36], [1.92, 10.19, 12.52], [1.92, 14.52, 13.67], [3.88, 13.21, 14.05], [1.92, 9.23, 14.61], [1.92, 16.37, 15.08], [1.92, 10.87, 16.26], [3.85, 12.21, 16.26], [1.92, 16.35, 17.46], [1.92, 9.22, 17.9], [3.85, 13.19, 18.48], [1.92, 14.49, 18.88], [1.92, 10.15, 20.01], [3.84, 11.49, 20.18], [1.92, 15.39, 21.1], [3.85, 16.7, 21.48], [3.85, 12.37, 22.38], [1.92, 13.68, 22.72], [1.92, 9.23, 23.63], [3.85, 10.56, 23.92], [1.92, 14.56, 24.92], [3.85, 15.89, 25.22], [3.85, 11.44, 26.12], [1.92, 12.75, 26.45], [1.92, 8.41, 27.37], [3.85, 9.73, 27.74], [1.92, 13.63, 28.65], [3.85, 14.96, 28.81], [3.85, 10.65, 29.95], [1.92, 11.95, 30.35], [1.92, 5.84, 15.37], [1.92, 5.0, 13.52]], "top_of_the_easiest_route_A": [[1.92, 5.89, 0.0], [0.0, 4.56, 0.0], [1.92, 0.4, 1.19], [1.92, 7.52, 1.65], [1.92, 7.52, 30.9], [1.92, 0.4, 31.36], [0.0, 14.28, 0.0], [-1.92, 12.95, 0.0], [0.0, 8.79, 1.19], [0.0, 15.91, 1.65], [0.0, 15.91, 30.9], [0.0, 8.79, 31.36], [3.85, 14.28, 0.0], [1.92, 12.95, 0.0], [3.85, 8.79, 1.19], [3.85, 15.91, 1.65], [3.85, 15.91, 30.9], [3.85, 8.79, 31.36], [0.0, 3.56, 2.2], [1.92, 2.26, 2.59], [1.92, 6.58, 3.74], [0.0, 5.24, 3.9], [1.92, 1.34, 4.8], [0.0, 0.02, 5.18], [0.0, 4.36, 6.09], [1.92, 3.05, 6.42], [1.93, 7.51, 7.34], [0.0, 6.18, 7.62], [1.92, 2.16, 8.61], [0.0, 0.82, 8.91], [0.0, 5.3, 9.81], [1.92, 3.97, 10.13], [1.93, 8.33, 11.08], [0.0, 7.03, 11.43], [1.9, 3.08, 12.31], [0.0, 1.73, 12.49], [0.0, 6.18, 13.68], [1.82, 4.73, 14.02], [0.0, 0.72, 14.56], [0.0, 8.05, 15.09], [0.0, 2.41, 16.12], [1.81, 3.95, 16.35], [0.0, 8.05, 17.47], [0.0, 0.91, 17.93], [1.92, 4.87, 18.56], [0.0, 6.19, 18.9], [0.0, 1.84, 20.03], [1.93, 3.17, 20.22], [0.0, 7.08, 21.11], [1.93, 8.39, 21.47], [1.92, 4.03, 22.41], [0.0, 5.35, 22.73], [0.0, 0.89, 23.63], [1.92, 2.22, 23.93], [0.0, 6.22, 24.93], [1.93, 7.55, 25.21], [1.92, 3.08, 26.13], [0.0, 4.4, 26.46], [0.0, 0.05, 27.37], [1.92, 1.37, 27.75], [0.0, 5.26, 28.65], [1.92, 6.6, 28.8], [1.92, 2.27, 29.96], [0.0, 3.57, 30.35], [-1.92, 11.95, 2.2], [0.0, 10.65, 2.6], [0.0, 14.96, 3.74], [-1.93, 13.63, 3.9], [0.0, 9.73, 4.81], [-1.93, 8.41, 5.18], [-1.93, 12.75, 6.1], [0.0, 11.44, 6.44], [0.0, 15.89, 7.33], [-1.93, 14.56, 7.63], [0.0, 10.56, 8.64], [-1.93, 9.23, 8.91], [-1.93, 13.68, 9.83], [0.0, 12.38, 10.16], [0.0, 16.67, 11.07], [-1.94, 15.37, 11.47], [0.0, 11.51, 12.36], [-1.93, 10.18, 12.5], [-1.97, 14.45, 13.69], [0.0, 13.2, 14.07], [-1.95, 9.28, 14.62], [-1.96, 16.32, 15.09], [-1.98, 10.95, 16.25], [0.0, 12.22, 16.27], [-1.93, 16.4, 17.47], [-1.94, 9.32, 17.91], [0.0, 13.23, 18.47], [-1.91, 14.55, 18.89], [-1.93, 10.22, 20.02], [0.0, 11.56, 20.18], [-1.92, 15.45, 21.1], [0.0, 16.77, 21.47], [0.0, 12.42, 22.38], [-1.92, 13.73, 22.73], [-1.93, 9.28, 23.63], [0.0, 10.61, 23.91], [-1.92, 14.6, 24.92], [0.0, 15.94, 25.21], [0.0, 11.47, 26.11], [-1.92, 12.78, 26.45], [-1.92, 8.44, 27.37], [0.0, 9.76, 27.74], [-1.92, 13.65, 28.65], [0.0, 14.98, 28.8], [0.0, 10.66, 29.95], [-1.92, 11.96, 30.35], [1.92, 11.95, 2.2], [3.85, 10.65, 2.59], [3.85, 14.97, 3.74], [1.93, 13.63, 3.9], [3.85, 9.73, 4.8], [1.93, 8.41, 5.18], [1.93, 12.75, 6.1], [3.85, 11.44, 6.42], [3.85, 15.9, 7.34], [1.93, 14.56, 7.63], [3.86, 10.55, 8.61], [1.93, 9.23, 8.91], [1.93, 13.68, 9.83], [3.86, 12.36, 10.13], [3.84, 16.72, 11.08], [1.94, 15.38, 11.47], [3.87, 11.47, 12.31], [1.93, 10.18, 12.51], [1.97, 14.45, 13.69], [3.96, 13.12, 14.02], [1.95, 9.29, 14.62], [1.96, 16.32, 15.09], [1.98, 10.95, 16.25], [3.97, 12.34, 16.34], [1.93, 16.4, 17.47], [1.94, 9.32, 17.91], [3.86, 13.26, 18.56], [1.92, 14.54, 18.89], [1.93, 10.22, 20.02], [3.85, 11.56, 20.22], [1.92, 15.45, 21.1], [3.84, 16.78, 21.47], [3.85, 12.42, 22.41], [1.92, 13.73, 22.73], [1.93, 9.28, 23.63], [3.85, 10.61, 23.93], [1.92, 14.6, 24.92], [3.85, 15.94, 25.21], [3.85, 11.47, 26.13], [1.92, 12.78, 26.45], [1.93, 8.44, 27.37], [3.85, 9.76, 27.74], [1.92, 13.65, 28.65], [3.85, 14.98, 28.8], [3.85, 10.66, 29.96], [1.92, 11.96, 30.35], [0.0, 4.33, 15.3]]}, "notes_on_the_results": {"doubts": ["For B as an interstitial, or on a site beside an interstitial Si atom, at the boundary: in DD-PBE0, the program doubts its electronic state at its highest point along [1-10].", "For B as an interstitial, or on a site beside an interstitial Si atom, at the boundary: in PBEsol, its highest point along [11-6] has a filled level above the crystal's conduction edge, so the defect's own charge there may not be the cell's.", "For B as an interstitial, or on a site beside an interstitial Si atom, in the perfect crystal: in r²SCAN, HSE06, DD-PBE0 and PBEsol, its lowest form has a filled level above the crystal's conduction edge, so the defect's own charge there may not be the cell's.", "For B as an interstitial, or on a site beside an interstitial Si atom, in the perfect crystal: in DD-PBE0, the program doubts its electronic state at its lowest form."]}, "run_times": ["search for forms and paths on the learned potential PET-MAD (157 atoms): 3,676 s on 16 vCPUs (AMD EPYC).", "r²SCAN relaxations of forms, paths and saddles in the DFT code, 61 runs (157 to 217 atoms): 103 to 12,190 s each on 8 vCPUs (AMD EPYC, Intel Xeon).", "search for forms and paths on the learned potential PET-MAD, 22 runs (157 to 217 atoms): 3 to 11,876 s each on 8 vCPUs (AMD EPYC, Intel Xeon).", "r²SCAN single point, with a search for lower electronic states, in the DFT code, 13 runs (156 to 217 atoms): 193 to 1,197 s each on 8 vCPUs (AMD EPYC, Intel Xeon).", "HSE06 stresses of the perfect crystal, for its lattice, in the DFT code (2 atoms): 7 s on 16 vCPUs (AMD EPYC).", "HSE06 single point, with a search for lower electronic states, in the DFT code, 6 runs (156 to 217 atoms): 19 to 38 s each on one H200.", "r²SCAN electronic permittivity of the perfect crystal (2 atoms): 3 s on 16 vCPUs (AMD EPYC).", "DD-PBE0 stresses of the perfect crystal, for its lattice, in the DFT code (2 atoms): 12 s on 16 vCPUs (AMD EPYC).", "DD-PBE0 single point, with a search for lower electronic states, in the DFT code, 6 runs (157 to 217 atoms): 24 to 37 s each on one H200.", "PBEsol stresses of the perfect crystal, for its lattice, in the DFT code (2 atoms): 3 s on 16 vCPUs (AMD EPYC).", "PBEsol single point, with a search for lower electronic states, in the DFT code, 6 runs (156 to 217 atoms): 159 to 428 s each on 8 vCPUs (AMD EPYC, Intel Xeon).", "DD-PBE0 single point, with a search for lower electronic states, in the DFT code (156 atoms): 20 s on one H100.", "r²SCAN band edges of the perfect crystal (2 atoms): 3 s on 16 vCPUs (AMD EPYC).", "HSE06 band edges of the perfect crystal (2 atoms): 5 s on 16 vCPUs (AMD EPYC).", "DD-PBE0 band edges of the perfect crystal (2 atoms): 5 s on 16 vCPUs (AMD EPYC).", "PBEsol band edges of the perfect crystal (2 atoms): 3 s on 16 vCPUs (AMD EPYC).", "r²SCAN single point, with a search for lower electronic states, in the DFT code, in which at least one calculation stopped for want of memory (217 atoms): 717 s on 8 vCPUs (Intel Xeon).", "r²SCAN single point, with a search for lower electronic states, in the DFT code (217 atoms): 20 s on one H200.", "PBEsol single point, with a search for lower electronic states, in the DFT code, in which at least one calculation stopped for want of memory (217 atoms): 297 s on 8 vCPUs (AMD EPYC).", "PBEsol single point, with a search for lower electronic states, in the DFT code (217 atoms): 17 s on one H200.", "HSE06 single point, with a search for lower electronic states, in the DFT code (216 atoms): 27 s on one H100."]}